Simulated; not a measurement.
{"material": "P6₃/mmc Cr₂AlC(0001) on Pm-3m Ca₃SnO(110)", "family": "metals on semiconductors and insulators", "design": {"substrate": "Ca3SnO", "film": "Cr2AlC", "fit": 1}, "method": "One abrupt interface between two stoichiometric slabs in vacuum, at 0 K, with the film strained to the substrate. Indices are on the axes of each space group's standard setting. Each crystal was relaxed beforehand in r²SCAN+rVV10 in VASP. The learned potential PET-MAD ranked its faces and endings, and with D3 chose the arrangement, and but for magnetic metals and some other magnets set the film's thinning and inner displacements and each slab's far face, which DFT holds as they are. r²SCAN+rVV10 in our DFT code (PAW, 480 eV, dipole correction) relaxed up to 6 Å on each side of the interface, and the same atoms of each slab alone, for up to three pairs of endings. The values are those of the pair with the highest work of separation less the cost of its two cuts, which is the potential's less what the bare slabs gain in DFT. Band edges are those of the unstrained bulk crystals in HSE06, plus any spin–orbit shift from r²SCAN in VASP, lined up by the atoms' potentials in each slab's middle, and followed to the interface along any field there.", "check_against_measurements": {"summary": "The barriers were compared with published measurements on 249 pairs, whatever face was measured and with a pair's two barriers related by its measured gap, and were 0.45 eV off for electrons and 0.53 for holes (root mean square), with the largest misses on wide gaps. Their differences between two substrates under one metal beat predicting none, though for electrons only narrowly without the gaps of over 5 eV, but those between two metals on one substrate didn't: they were 0.44 eV off against 0.38, though 70% of those measured at 0.2 eV or more had the right sign. The works were compared with those of 62 pairs, mostly from liquid drops on ceramics or glass and then raised by 28% (the median by which the solid metals' calculated surface energies exceed their liquids' measured surface tensions), and were 0.76 J/m² too high on average, most of all on nitrides, SiC and diamond, and their differences were worse than predicting none (1.04 against 0.54 J/m²). The dipole is unchecked. Where two metals' barriers were calculated to differ by 0.65 eV or more, the measured difference was typically a third of that, so a ranking of metals is the calculation's, and may not hold in real contacts. The 25 electron barriers that were calculated at 0.6 eV or less, with 1.5 eV or more for holes, were 0.5 eV too low on average. About a fifth of the library was added after this comparison: most of its magnets, ordered alloys and semimetals, every crystal of over 24 atoms, and those with Pr, Nd or a noble gas. Eleven electron barriers with those metals, seven of them Cr's, were then 0.77 eV off, or 0.43 without Cr on BN, which was 2.2 eV too low. Three more were stopped unfinished.", "properties": {"electron barrier": {"bar": "missed, with an error in a change of substrate of 0.63 eV, against a bar of 0.40 and 1.31 for predicting no change", "least_change_taken_as_resolved": "0.65 eV"}, "hole barrier": {"bar": "missed, with an error in a change of substrate of 0.80 eV, against a bar of 0.40 and 1.71 for predicting no change", "least_change_taken_as_resolved": "0.8 eV"}}, "failed": {"a barrier's change between two metals on one substrate": "an error of 0.44 eV, against a bar of 0.40 and 0.38 for predicting no change", "work of separation": "an error in a change of 1.04 J/m², against a bar of 0.45 and 0.54 for predicting no change"}}, "known_limit": "Against measurements of liquid metals on crystals with a gap, this method's works of separation did worse than predicting no change. They are those of ideal, clean faces, and can be many times the measured ones, above all on diamond, SiC and nitrides.", "warnings": ["Cr₂AlC is taken to have no magnetic order, and so has no spin here, whether or not r²SCAN would give it a moment.", "Nothing tests how far the two crystals would react in time, or whether this interface could be grown. Other faces, endings or oxygen contents can give very different values."], "caution": "Some of these results are doubtful; see the notes after them.", "substrate": {"formula": "Ca3SnO", "space_group": "Pm-3m", "lattice_lengths_A": [4.809, 4.809, 4.809], "face": "(110)", "cells_in_the_ending": 1, "outer_planes_before_relaxing": "Ca, CaSnO at 1.7 Å (the cut goes through a plane of Ca₂, and leaves it partly filled, with Ca)", "on_the_relaxed_bare_face": "each element's outermost atom lies at a depth of 0.0 Å for Ca, 1.4 Å for O and 1.4 Å for Sn", "hse06_gap_eV": 0.24, "r2scan_rvv10_gap_without_spin_orbit_coupling_eV": 0.12, "spin_orbit_coupling_included": true, "bare_ionisation_energy_eV": 1.86, "bare_electron_affinity_eV": 1.62}, "film": {"formula": "Cr2AlC", "space_group": "P6_3/mmc", "lattice_lengths_A": [2.824, 2.824, 12.603], "face": "(0001)", "cells_in_the_ending": 1, "outer_planes_before_relaxing": "Cr, C at 1.1 Å, Cr at 2.1 Å", "on_the_relaxed_bare_face": "each element's outermost atom lies at a depth of 0.0 Å for Cr, 1.0 Å for C and 4.3 Å for Al", "note": "The lattice lengths are the unstrained crystal's, and the bare levels the strained film's.", "bare_work_function_eV": 4.8}, "fit": "10 cells of Cr₂AlC(0001) on 2 of Ca₃SnO(110), with [1-100] along [001], in 65.4 Å² and 150 atoms; the film is strained by −1.7% and −3.7% in the plane and +1.2% along its normal", "values": {"electron_barrier_eV": 0.54, "hole_barrier_eV": -0.3, "work_of_separation_J_per_m2": 1.49, "shortest_distance_across_A": 2.65, "interface_dipole_eV": 2.64}, "standard_errors": {"electron_barrier_eV": 0.3, "hole_barrier_eV": 0.3, "interface_dipole_eV": 0.3}, "definitions": {"electron_barrier_eV": "The substrate's conduction edge less the Fermi level.", "hole_barrier_eV": "The Fermi level less the substrate's valence edge.", "work_of_separation_J_per_m2": "The energy to part the interface into two relaxed slabs, with the film still strained.", "shortest_distance_across_A": "The shortest distance between an atom of the substrate and one of the film.", "interface_dipole_eV": "How far joining raises the film's levels against the substrate's, from where a common vacuum level puts them.", "standard_errors": "Rough allowances for tied endings, a field in a slab, charge in r²SCAN's bands or a semimetal's gap on the k-mesh. They aren't statistical, and leave out the method's own error."}, "search": ["the learned potential PET-MAD, with D3's dispersion, relaxed 32 placings of 2 pairs of endings, and has a work of separation of 1.48 J/m² for this one", "Ca₃SnO ends, before relaxing and in one cell of its face, in Ca, CaSnO at 1.7 Å (the cut goes through a plane of Ca₂, and leaves it partly filled, with Ca)", "Cr₂AlC ends, before relaxing and in one cell of its face, in Cr, C at 1.1 Å, Cr at 2.1 Å"], "other_endings": ["in the same DFT with Cr₂AlC ending in Al, Cr at 2.1 Å, which ranks 0.54 J/m² behind: electron barrier 0.73 eV, hole barrier −0.49 eV, dipole +2.11 eV and work of separation 0.90 J/m², with a bare work function of 4.45 eV for Cr₂AlC and Al–Ca nearest across (its joined cell's furthest atom, of Ca, moved 0.51 Å; less sure, for charge in r²SCAN's own bands and a negative barrier)"], "bonding": "shortest distance across 2.65 Å (Cr–Ca, the film's atom first); contacts within 1.17 times their covalent radii and 0.7 Å of both atoms' shortest: Cr–Ca 12.2 per nm² at 2.65–3.62 Å, Cr–Sn 4.6 per nm² at 2.70–2.82 Å", "structure": {"cell_A": [[4.809, 0.0, 0.0], [0.0, 13.601, 0.0], [0.0, 0.0, 50.4]], "symbols": "Ca Ca Sn O Ca Ca Ca Sn O Ca Ca Ca Sn O Ca Ca Ca Sn O Ca Ca Ca Sn O Ca Ca Ca Sn O Ca Ca Ca Sn O Ca Ca Ca Sn O Ca Ca Ca Sn O Ca Ca Ca Sn O Ca Ca Ca Sn O Ca Ca Ca Sn O Ca Ca Ca Sn O Ca Ca Ca Sn O Ca Al Cr C Cr Al Cr C Cr Al Cr C Cr Al Cr C Cr Al Cr C Cr Al Cr C Cr Al Cr C Cr Al Cr C Cr Al Cr C Cr Al Cr C Cr Al Cr C Cr Al Cr C Cr Al Cr C Cr Al Cr C Cr Al Cr C Cr Al Cr C Cr Al Cr C Cr Al Cr C Cr Al Cr C Cr Al Cr C Cr", "substrate_atoms": 70, "positions_from_the_learned_potential_A": [[2.4, 5.44, 7.05], [4.81, 3.31, 8.36], [4.8, 13.53, 8.46], [2.4, 3.6, 8.41], [2.4, 1.62, 9.9], [2.4, 5.02, 10.24], [4.81, 0.03, 11.8], [4.81, 3.36, 11.82], [2.4, 13.6, 11.83], [2.4, 5.1, 13.49], [2.4, 1.7, 13.49], [0.0, 3.4, 15.19], [0.0, 0.0, 15.19], [2.4, 3.4, 15.19], [2.4, 1.7, 16.89], [2.4, 5.1, 16.89], [0.0, 0.0, 18.59], [0.0, 3.4, 18.59], [2.4, 0.0, 18.59], [2.4, 5.1, 20.29], [2.4, 1.7, 20.29], [0.0, 3.4, 21.99], [0.0, 0.0, 21.99], [2.4, 3.4, 21.99], [2.4, 1.7, 23.69], [2.4, 5.1, 23.69], [0.05, 0.03, 25.37], [4.76, 3.44, 25.31], [2.45, 13.58, 25.31], [2.19, 4.88, 26.95], [2.61, 1.7, 27.25], [0.82, 2.57, 29.9], [0.09, 13.49, 28.59], [2.4, 3.51, 28.64], [3.18, 5.08, 30.02], [2.4, 12.25, 7.05], [4.81, 10.11, 8.36], [4.8, 6.73, 8.46], [2.4, 10.4, 8.41], [2.4, 8.42, 9.9], [2.4, 11.82, 10.24], [4.81, 6.83, 11.8], [4.81, 10.16, 11.82], [2.4, 6.8, 11.83], [2.4, 11.9, 13.49], [2.4, 8.5, 13.49], [0.0, 10.2, 15.19], [0.0, 6.8, 15.19], [2.4, 10.2, 15.19], [2.4, 8.5, 16.89], [2.4, 11.9, 16.89], [0.0, 6.8, 18.59], [0.0, 10.2, 18.59], [2.4, 6.8, 18.59], [2.4, 11.9, 20.29], [2.4, 8.5, 20.29], [0.0, 10.2, 21.99], [0.0, 6.8, 21.99], [2.4, 10.2, 21.99], [2.4, 8.5, 23.69], [2.4, 11.9, 23.69], [4.77, 6.83, 25.33], [0.02, 10.09, 25.41], [2.36, 6.78, 25.49], [2.47, 11.79, 26.99], [2.4, 8.55, 27.4], [0.03, 10.17, 29.42], [0.88, 7.18, 30.24], [2.51, 10.35, 28.73], [2.48, 12.35, 30.08], [0.91, 12.51, 43.35], [0.1, 0.27, 41.16], [4.1, 12.51, 40.08], [0.89, 12.51, 38.97], [0.08, 0.27, 36.88], [0.89, 12.52, 34.79], [4.13, 12.53, 33.69], [0.1, 0.27, 32.52], [0.91, 1.63, 43.35], [0.1, 2.99, 41.16], [4.1, 1.63, 40.08], [0.89, 1.63, 38.97], [0.09, 3.0, 36.88], [0.89, 1.62, 34.79], [4.11, 1.62, 33.66], [0.09, 3.02, 32.65], [3.32, 0.27, 43.35], [2.51, 1.63, 41.16], [1.7, 0.27, 40.08], [3.29, 0.27, 38.97], [2.49, 1.63, 36.88], [3.3, 0.28, 34.79], [1.68, 0.29, 33.68], [2.52, 1.64, 32.61], [0.91, 4.35, 43.35], [0.1, 5.71, 41.16], [4.1, 4.35, 40.08], [0.89, 4.35, 38.97], [0.08, 5.73, 36.85], [0.9, 4.38, 34.78], [4.11, 4.37, 33.7], [0.14, 5.67, 32.48], [3.32, 2.99, 43.35], [2.51, 4.35, 41.16], [1.7, 2.99, 40.08], [3.29, 2.99, 38.97], [2.49, 4.37, 36.86], [3.31, 2.99, 34.8], [1.69, 2.97, 33.72], [2.52, 4.28, 32.64], [0.91, 7.07, 43.35], [0.1, 8.43, 41.16], [4.1, 7.07, 40.08], [0.89, 7.07, 38.97], [0.07, 8.43, 36.84], [0.88, 7.08, 34.69], [4.11, 7.07, 33.54], [0.1, 8.47, 32.47], [3.32, 5.71, 43.35], [2.51, 7.07, 41.16], [1.7, 5.71, 40.08], [3.29, 5.71, 38.97], [2.48, 7.08, 36.84], [3.31, 5.75, 34.73], [1.71, 5.72, 33.6], [2.48, 7.08, 32.48], [0.91, 9.79, 43.35], [0.1, 11.15, 41.16], [4.1, 9.79, 40.08], [0.89, 9.79, 38.97], [0.09, 11.14, 36.87], [0.89, 9.77, 34.74], [4.09, 9.81, 33.62], [0.1, 11.18, 32.59], [3.32, 8.43, 43.35], [2.51, 9.79, 41.16], [1.7, 8.43, 40.08], [3.29, 8.43, 38.97], [2.48, 9.78, 36.85], [3.3, 8.42, 34.7], [1.69, 8.44, 33.57], [2.51, 9.85, 32.53], [3.32, 11.15, 43.35], [2.51, 12.51, 41.16], [1.7, 11.15, 40.08], [3.29, 11.15, 38.97], [2.49, 12.51, 36.88], [3.31, 11.14, 34.78], [1.69, 11.14, 33.69], [2.52, 12.51, 32.7]], "relaxed_positions_A": [[2.4, 5.44, 7.05], [4.81, 3.31, 8.36], [4.8, 13.53, 8.46], [2.4, 3.6, 8.41], [2.4, 1.62, 9.9], [2.4, 5.02, 10.24], [4.81, 0.03, 11.8], [4.81, 3.36, 11.82], [2.4, 13.6, 11.83], [2.4, 5.1, 13.49], [2.4, 1.7, 13.49], [0.0, 3.4, 15.19], [0.0, 0.0, 15.19], [2.4, 3.4, 15.19], [2.4, 1.7, 16.89], [2.4, 5.1, 16.89], [0.0, 0.0, 18.59], [0.0, 3.4, 18.59], [2.4, 0.0, 18.59], [2.4, 5.1, 20.29], [2.4, 1.7, 20.29], [0.0, 3.4, 21.99], [0.0, 0.0, 21.99], [2.4, 3.4, 21.99], [2.4, 1.7, 23.69], [2.4, 5.1, 23.69], [0.04, 0.03, 25.35], [4.76, 3.43, 25.31], [2.44, 13.59, 25.31], [2.21, 4.88, 26.95], [2.59, 1.7, 27.23], [0.75, 2.57, 29.85], [0.07, 13.46, 28.53], [2.39, 3.49, 28.64], [3.14, 5.08, 30.02], [2.4, 12.25, 7.05], [4.81, 10.11, 8.36], [4.8, 6.73, 8.46], [2.4, 10.4, 8.41], [2.4, 8.42, 9.9], [2.4, 11.82, 10.24], [4.81, 6.83, 11.8], [4.81, 10.16, 11.82], [2.4, 6.8, 11.83], [2.4, 11.9, 13.49], [2.4, 8.5, 13.49], [0.0, 10.2, 15.19], [0.0, 6.8, 15.19], [2.4, 10.2, 15.19], [2.4, 8.5, 16.89], [2.4, 11.9, 16.89], [0.0, 6.8, 18.59], [0.0, 10.2, 18.59], [2.4, 6.8, 18.59], [2.4, 11.9, 20.29], [2.4, 8.5, 20.29], [0.0, 10.2, 21.99], [0.0, 6.8, 21.99], [2.4, 10.2, 21.99], [2.4, 8.5, 23.69], [2.4, 11.9, 23.69], [4.77, 6.83, 25.33], [0.01, 10.11, 25.41], [2.37, 6.78, 25.49], [2.45, 11.8, 26.97], [2.39, 8.56, 27.37], [0.01, 10.17, 29.33], [0.83, 7.17, 30.22], [2.47, 10.38, 28.73], [2.46, 12.38, 30.05], [0.93, 12.51, 43.33], [0.12, 0.27, 41.15], [4.12, 12.51, 40.06], [0.91, 12.51, 38.96], [0.09, 0.27, 36.88], [0.92, 12.52, 34.79], [4.14, 12.52, 33.7], [0.11, 0.25, 32.55], [0.93, 1.63, 43.33], [0.12, 2.99, 41.15], [4.12, 1.63, 40.06], [0.91, 1.63, 38.96], [0.1, 2.99, 36.87], [0.9, 1.61, 34.79], [4.13, 1.61, 33.66], [0.09, 3.02, 32.66], [3.33, 0.27, 43.33], [2.52, 1.63, 41.15], [1.72, 0.27, 40.06], [3.31, 0.27, 38.96], [2.5, 1.63, 36.88], [3.32, 0.28, 34.78], [1.7, 0.28, 33.65], [2.54, 1.65, 32.61], [0.93, 4.35, 43.33], [0.12, 5.71, 41.15], [4.12, 4.35, 40.06], [0.91, 4.35, 38.96], [0.09, 5.73, 36.85], [0.92, 4.38, 34.79], [4.12, 4.37, 33.7], [0.15, 5.66, 32.5], [3.33, 2.99, 43.33], [2.52, 4.35, 41.15], [1.72, 2.99, 40.06], [3.31, 2.99, 38.96], [2.51, 4.37, 36.86], [3.32, 2.98, 34.8], [1.69, 2.96, 33.73], [2.52, 4.25, 32.66], [0.93, 7.07, 43.33], [0.12, 8.43, 41.15], [4.12, 7.07, 40.06], [0.91, 7.07, 38.96], [0.08, 8.42, 36.84], [0.9, 7.08, 34.69], [4.13, 7.07, 33.52], [0.11, 8.46, 32.48], [3.33, 5.71, 43.33], [2.52, 7.07, 41.15], [1.72, 5.71, 40.06], [3.31, 5.71, 38.96], [2.49, 7.08, 36.84], [3.32, 5.76, 34.72], [1.72, 5.71, 33.6], [2.48, 7.06, 32.5], [0.93, 9.79, 43.33], [0.12, 11.15, 41.15], [4.12, 9.79, 40.06], [0.91, 9.79, 38.96], [0.1, 11.13, 36.86], [0.9, 9.75, 34.73], [4.12, 9.8, 33.6], [0.11, 11.19, 32.59], [3.33, 8.43, 43.33], [2.52, 9.79, 41.15], [1.72, 8.43, 40.06], [3.31, 8.43, 38.96], [2.49, 9.77, 36.85], [3.31, 8.41, 34.68], [1.71, 8.43, 33.56], [2.52, 9.85, 32.55], [3.33, 11.15, 43.33], [2.52, 12.51, 41.15], [1.72, 11.15, 40.06], [3.31, 11.15, 38.96], [2.5, 12.5, 36.87], [3.32, 11.12, 34.78], [1.7, 11.14, 33.69], [2.53, 12.49, 32.7]], "largest_force_eV_per_A": 0.047}, "notes_on_the_results": {"warnings": ["Ca₃SnO's bare levels, and so the dipole, are those of its partly filled plane, and may be far from a real surface's. So may the line-up, where the crystals hardly bond.", "r²SCAN all but closes Ca₃SnO's gap, so its edges are less sure.", "The Fermi level has reached r²SCAN's own valence band, whose carriers hold it back, so the barriers are less sure. The edges are read just behind the relaxed atoms.", "A negative barrier's size isn't reliable, since the edges were corrected after the charge had settled, and the k-mesh misses the band's extremum. It means that there is little or no barrier, and that the other is about the gap.", "The joined cell has rearranged, moving an atom of Sn in Ca₃SnO by 1.7 Å, and another search could end elsewhere.", "The crystals have begun to react or mix, and the values include that. These atoms have lost at least half of their shortest bonds to their own crystal, and are bonded to the other: 1 Ca of Ca₃SnO (from O to Cr)."]}, "run_times": ["structure search with the learned potential PET-MAD and D3 (150 atoms): 287 s on 16 vCPUs (AMD EPYC).", "r²SCAN+rVV10 potentials and edges of a bulk crystal in our DFT code (5 atoms): 4 s on 16 vCPUs (AMD EPYC).", "HSE06 band edges of a bulk crystal in our DFT code (5 atoms): 8 s on 16 vCPUs (AMD EPYC).", "r²SCAN+rVV10 relaxation of a slab in our DFT code, 5 runs (70 to 150 atoms): 41 to 902 s each on 16 vCPUs (AMD EPYC, Intel Xeon).", "r²SCAN+rVV10 single point of a slab in our DFT code, 2 runs (150 atoms): 325 to 402 s each on 60 vCPUs (Intel Xeon).", "r²SCAN+rVV10 single point of a slab in our DFT code, 3 runs (70 to 80 atoms): 46 to 152 s each on 16 vCPUs (AMD EPYC, Intel Xeon)."]}